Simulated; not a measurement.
{"series": "Adsorption of HCl on hexagonal La₂O₃(0001)", "what_changes": "how the surface is ended", "about": "These values are gathered from the members' own records, and the series may have further members that aren't given here. A pair of members is compared in the methods that have both. The methods disagree on it if two put it in opposite orders, each by more than any stated margin, and it's otherwise too close to tell if one is within that margin. Signs are counted likewise. A percentage is null where the mean size is within the margin. Agreement between methods doesn't show that they're right.", "quantities": [{"quantity": "adsorption energy, in eV", "methods_and_checks": ["Plane-wave PAW DFT, with one adsorbate in a periodic slab's cell. A learned potential proposed the poses, r²SCAN+rVV10 relaxed the best, and the other functionals took its lowest structure, which they relaxed again on metals and left as it was elsewhere, so another form may be lower in them. Each value is for the lowest structure found in which the adsorbate stays whole, counted from the clean slab and the free adsorbate, and is negative for binding. A member that reacted in every start, or in effect in its lowest structure, is missing. Reactions weren't searched for and no barrier was calculated, so a member with no remark on a lower product may be only metastable too. Members can also differ in their cell, as each one's coverage shows, and unlike surfaces in their slab's thickness and in how fully they're ended."], "members": [{"member": "bare hexagonal La₂O₃(0001)", "note": "0.8 per nm²; Cl bonded to the surface's La at 3.22 Å; the search also met a lower product of a reaction, at -1.96 eV in r²SCAN+rVV10; its class is unchecked against measurements", "r²SCAN+rVV10": -0.27, "rev-vdW-DF2": -0.22, "RPBE-D3": -0.16, "HSE06-D3": -0.31, "ωB97M-V": -0.27}, {"member": "fluorinated hexagonal La₂O₃(0001), with 15.0 F per nm²", "note": "0.8 per nm²; Cl bonded to the surface's La at 3.17 Å, hydrogen-bonded; counted from a metastable form of the clean slab; the search also met a lower product of a reaction, at -0.58 eV in r²SCAN+rVV10; its class is unchecked against measurements", "r²SCAN+rVV10": -0.43, "rev-vdW-DF2": -0.35, "RPBE-D3": -0.27, "HSE06-D3": -0.42, "ωB97M-V": -0.39}, {"member": "hydroxylated hexagonal La₂O₃(0001), with 10.0 OH per nm²", "note": "0.8 per nm²; no bond to the surface; counted from a metastable form of the clean slab; the search also met a lower product of a reaction, at -2.22 eV in r²SCAN+rVV10; its class is unchecked against measurements", "r²SCAN+rVV10": -0.19, "rev-vdW-DF2": -0.16, "RPBE-D3": -0.19, "HSE06-D3": -0.22, "ωB97M-V": -0.17}], "agreement": {"margin": 0.05, "all methods": {"on_each_member's_sign": {"agree": 3, "disagree": 0}, "on_each_pair's_order": {"agree": 2, "disagree": 0, "too_close_to_tell": 1}}, "rev-vdW-DF2 against r²SCAN+rVV10": {"on_each_member's_sign": {"agree": 3, "disagree": 0}, "on_each_pair's_order": {"agree": 3, "disagree": 0}, "mean_difference": 0.0533, "mean_absolute_difference_as_percent_of_the_mean_size": 18.0, "mean_absolute_difference_in_changes_between_members_as_percent_of_their_mean_size": 20.8}, "RPBE-D3 against r²SCAN+rVV10": {"on_each_member's_sign": {"agree": 3, "disagree": 0}, "on_each_pair's_order": {"agree": 2, "disagree": 0, "too_close_to_tell": 1}, "mean_difference": 0.09, "mean_absolute_difference_as_percent_of_the_mean_size": 30.3, "mean_absolute_difference_in_changes_between_members_as_percent_of_their_mean_size": 66.7}, "HSE06-D3 against r²SCAN+rVV10": {"on_each_member's_sign": {"agree": 3, "disagree": 0}, "on_each_pair's_order": {"agree": 3, "disagree": 0}, "mean_difference": -0.02, "mean_absolute_difference_as_percent_of_the_mean_size": 9.0, "mean_absolute_difference_in_changes_between_members_as_percent_of_their_mean_size": 20.8}, "ωB97M-V against r²SCAN+rVV10": {"on_each_member's_sign": {"agree": 3, "disagree": 0}, "on_each_pair's_order": {"agree": 3, "disagree": 0}, "mean_difference": 0.02, "mean_absolute_difference_as_percent_of_the_mean_size": 6.7, "mean_absolute_difference_in_changes_between_members_as_percent_of_their_mean_size": 16.7}}}]}